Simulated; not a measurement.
{"formula": "RaMn2Sb2", "space_group": "I4/mmm", "property": "magnetic ground state among collinear orders", "method": {"name": "r²SCAN+rVV10", "program": "dft", "known_error": "On insulators without a U in our tests, it told rightly whether a magnet has a net moment or is an antiferromagnet in 124 of 135, missed measured ordered moments by 0.4 μB on average, and gave an order to 9 of 22 that really have none."}, "notes": ["The moments are spins alone, and a site's is that within a sphere whose radius is about 0.4 of its atom's shortest bond.", "The values with spin–orbit coupling rest on a further run, with no atom moved and the spins started along c. All the others leave it out.", "Nearly all the compounds of Ra from which the hull is built are copies of like elements' compounds, so a missing competing phase is likelier than usual.", "Without a U, the gap in r²SCAN+rVV10 of a compound with moments on an open d shell can be several times too narrow."], "caution": "Some of these results are doubtful; see the notes after them.", "structure": {"cell": {"a": 4.445, "c": 14.51}, "sites": [["Ra", "2a", 0, 0, 0], ["Mn", "4d", 0, 0.5, 0.25], ["Sb", "4e", 0, 0, 0.361]], "relaxed_in": "r²SCAN+rVV10", "starting_structure": "a guess, made by putting other elements into another crystal's structure, with its cell estimated from like compounds, by learned potentials and a fit to DFT's volumes"}, "values": {"magnetic_order": "antiferromagnetic", "kind_of_order_is_decided_in_this_method": true, "net_moment_μB_per_formula_unit": 0.0, "site_moments_μB": {"Mn": [4.15, -4.15]}, "with_spin_orbit": {"sizes_of_spin_moments_μB": {"Mn": 4.15}}, "without_it_on_the_same_k_points": {"sizes_of_spin_moments_μB": {"Mn": 4.15}}, "list_of_orders": [{"order": "the ground state's order (spins opposed in all of the Mn–Mn pairs at 3.20 Å and all at 7.17 Å)", "energy_meV_per_magnetic_atom": -293}, {"order": "spins opposed in all of the Mn–Mn pairs at 3.20 Å and none at 7.17 Å", "energy_meV_per_magnetic_atom": -279}, {"order": "spins opposed in half of the Mn–Mn pairs at 3.20 Å and all at 7.17 Å", "energy_meV_per_magnetic_atom": -226}, {"order": "spins opposed in half of the Mn–Mn pairs at 3.20 Å and none at 7.17 Å", "energy_meV_per_magnetic_atom": -218}, {"order": "parallel spins", "energy_meV_per_magnetic_atom": 0}]}, "ground_state": {"method": "r²SCAN+rVV10", "program": "dft", "energy_above_hull_meV_per_atom": 0}, "notes_on_the_results": {"notes": ["By their coarse meshes of k-points, the list's energies can be several meV off.", "Spins are opposed in all of the Mn–Mn pairs at 3.14 Å and in none at 4.44 Å. The spins form alternating (101) layers, 2.1 Å apart.", "This is the lowest state found from 12 collinear starts. The list's distances and energies, per Mn, are from rougher runs with fewer k-points, on the structure relaxed from parallel spins. With the two compared states relaxed and with the full k-points, this state lies 314 meV per Mn below parallel spins. The list leaves out further states, from −189 up. In the list, the states at −218 and 0 are metals."]}}